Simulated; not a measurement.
{"material": "I2₁3 Hg₃S₂Cl₂(100) on F-43m ScNiBi(100)", "family": "junctions of semiconductors and insulators", "design": {"substrate": "ScNiBi", "film": "Hg3S2Cl2", "fit": 1}, "method": "One abrupt interface between two stoichiometric slabs in vacuum, at 0 K, with the film strained to the substrate. Indices are on the axes of each space group's standard setting. Each crystal was relaxed beforehand in r²SCAN+rVV10 in VASP. The learned potential PET-MAD ranked its faces and endings, and with D3 chose the arrangement, and but for magnetic metals and some other magnets set the film's thinning and inner displacements and each slab's far face, which DFT holds as they are. r²SCAN+rVV10 in our DFT code (PAW, 480 eV, dipole correction) relaxed up to 6 Å on each side of the interface, and the same atoms of each slab alone, for up to three pairs of endings. The values are those of the pair with the highest work of separation less the cost of its two cuts, which is the potential's less what the bare slabs gain in DFT. Band edges are those of the unstrained bulk crystals in HSE06, plus any spin–orbit shift from r²SCAN in VASP, lined up by the atoms' potentials in each slab's middle, and followed to the interface along any field there.", "check_against_measurements": {"summary": "The valence offsets were compared with published measurements on 103 pairs, whatever face was measured, and the conduction offsets on 40, many of them derived from measured gaps. They were 0.91 and 0.93 eV off (root mean square). Half of the valence offsets were within 0.38 eV, but 19 missed by over 1 eV, and the worst by 3.9 eV. Sorted afterwards, those with a face that is said to be made neutral by a partly filled plane, or with a warning of a field, did no better than predicting no change, and those with a gap of over 6 eV were about 1.2 eV off. The work and the dipole are unchecked. About a fifth of the library was added after this comparison: most of its magnets, ordered alloys and semimetals, every crystal of over 24 atoms, and those with Pr, Nd or a noble gas.", "properties": {"valence offset": {"bar": "missed, with a mean error in a change of 0.92 eV, against a bar of 0.35 and 1.76 for predicting no change", "least_change_taken_as_resolved": "0.95 eV"}, "conduction offset": {"bar": "missed, with a mean error in a change of 0.70 eV, against a bar of 0.35 and 1.42 for predicting no change", "least_change_taken_as_resolved": "0.95 eV"}}}, "known_limit": "Our DFT code often warns that a k-mesh, which is shifted off Γ, lacks the crystal's symmetry. For 107 bulk crystals with that warning, the HSE06 gaps were within 0.1 eV of VASP's. Its effect on the slabs is untested.", "warnings": ["Spin–orbit coupling may close or invert ScNiBi's gap, which these edges don't allow for, so they may be out by a few tenths of an eV.", "Nothing tests how far the two crystals would react in time, or whether this interface could be grown. Other faces, endings or oxygen contents can give very different values."], "caution": "Some of these results are doubtful; see the notes after them.", "substrate": {"formula": "ScNiBi", "space_group": "F-43m", "lattice_lengths_A": [6.195, 6.195, 6.195], "face": "(100)", "cells_in_the_ending": 2, "outer_planes_before_relaxing": "Ni, Sc₂Bi₂ at 1.5 Å", "on_the_relaxed_bare_face": "each element's outermost atom lies at a depth of 0.0 Å for Ni, 1.0 Å for Bi and 1.3 Å for Sc", "hse06_gap_eV": 0.2, "r2scan_rvv10_gap_without_spin_orbit_coupling_eV": 0.26, "spin_orbit_coupling_included": true, "bare_ionisation_energy_eV": 3.69, "bare_electron_affinity_eV": 3.49}, "film": {"formula": "Hg3S2Cl2", "space_group": "I2_13", "lattice_lengths_A": [8.973, 8.973, 8.973], "face": "(100)", "cells_in_the_ending": 1, "outer_planes_before_relaxing": "Hg₂Cl₄, Hg at 1.9 Å, Hg₂S₂ at 2.3 Å, S₂ at 2.5 Å", "on_the_relaxed_bare_face": "each element's outermost atom lies at a depth of 0.0 Å for Cl, 0.8 Å for Hg and 2.6 Å for S", "note": "The lattice lengths are the unstrained crystal's, and the bare levels the strained film's.", "hse06_gap_eV": 3.08, "r2scan_rvv10_gap_without_spin_orbit_coupling_eV": 2.38, "spin_orbit_coupling_included": true, "bare_ionisation_energy_eV": 7.75, "bare_electron_affinity_eV": 4.67}, "fit": "1 cell of Hg₃S₂Cl₂(100) on 4 of ScNiBi(100), with [001] along [01-1], in 76.8 Å² and 166 atoms; the film is strained by −2.4% and −2.4% in the plane and +3.7% along its normal", "values": {"valence_offset_eV": -3.07, "conduction_offset_eV": -0.2, "work_of_separation_J_per_m2": 1.77, "shortest_distance_across_A": 2.32, "interface_dipole_eV": 0.98, "alignment": "staggered (type II), with the lower conduction edge in Hg₃S₂Cl₂ and the higher valence edge in ScNiBi"}, "standard_errors": {"valence_offset_eV": 0.2, "conduction_offset_eV": 0.2, "interface_dipole_eV": 0.2}, "definitions": {"valence_offset_eV": "The film's valence edge less the substrate's.", "conduction_offset_eV": "The film's conduction edge less the substrate's.", "work_of_separation_J_per_m2": "The energy to part the interface into two relaxed slabs, with the film still strained.", "shortest_distance_across_A": "The shortest distance between an atom of the substrate and one of the film.", "interface_dipole_eV": "How far joining raises the film's levels against the substrate's, from where a common vacuum level puts them.", "standard_errors": "Rough allowances for tied endings, a field in a slab, charge in r²SCAN's bands or a semimetal's gap on the k-mesh. They aren't statistical, and leave out the method's own error."}, "search": ["the learned potential PET-MAD, with D3's dispersion, relaxed 32 placings of 2 pairs of endings, and has a work of separation of 1.82 J/m² for this one", "ScNiBi(100) is made neutral by a partly filled outer plane, and ends, before relaxing and in 2 cells of its face, in Ni, Sc₂Bi₂ at 1.5 Å", "Hg₃S₂Cl₂ ends, before relaxing and in one cell of its face, in Hg₂Cl₄, Hg at 1.9 Å, Hg₂S₂ at 2.3 Å, S₂ at 2.5 Å", "Hg₃S₂Cl₂ is chiral, and the search may have laid it in either hand"], "other_endings": ["in the same DFT with Hg₃S₂Cl₂ ending in Hg, Hg₂S₂ at 0.4 Å, S₂ at 0.6 Å, Hg at 1.0 Å, which ranks 0.08 J/m² behind: valence offset −2.68 eV, conduction offset +0.19 eV, dipole +0.58 eV and work of separation 1.69 J/m², with a bare ionisation energy of 6.95 eV for Hg₃S₂Cl₂ and S–Ni nearest across (its joined cell's furthest atom, of Hg, moved 1.13 Å)"], "bonding": "shortest distance across 2.32 Å (Cl–Ni, the film's atom first); contacts within 1.17 times their covalent radii and 0.7 Å of both atoms' shortest: Cl–Ni 3.9 per nm² at 2.32–2.42 Å, Hg–Ni 2.6 per nm² at 2.46–2.48 Å, Cl–Sc 5.2 per nm² at 2.46–2.65 Å", "structure": {"cell_A": [[0.0, 8.761, 0.0], [-8.761, 0.0, 0.0], [0.0, 0.0, 60.48]], "symbols": "Ni Sc Bi Sc Bi Ni Ni Sc Bi Sc Bi Ni Ni Sc Bi Sc Bi Ni Ni Sc Bi Sc Bi Ni Ni Sc Bi Sc Bi Ni Ni Sc Bi Sc Bi Ni Ni Sc Bi Sc Bi Ni Ni Sc Bi Sc Bi Ni Ni Sc Bi Sc Bi Ni Ni Sc Bi Sc Bi Ni Ni Sc Bi Sc Bi Ni Ni Sc Bi Sc Bi Ni Ni Sc Bi Sc Bi Ni Ni Sc Bi Sc Bi Ni Ni Sc Bi Sc Bi Ni Ni Sc Bi Sc Bi Ni Hg S S Hg Hg S S Hg Cl Cl Hg Hg Cl Cl Hg S S Hg Hg S S Hg Cl Cl Hg Hg Cl Cl Hg S S Hg Hg S S Hg Cl Cl Hg Hg Cl Cl Hg S S Hg Hg S S Hg Cl Cl Hg Hg Cl Cl Hg S S Hg Hg S S Hg Cl Cl Hg Hg Cl Cl", "substrate_atoms": 96, "positions_from_the_learned_potential_A": [[-6.58, 4.38, 6.61], [-6.57, 2.29, 7.9], [-0.14, 4.39, 7.65], [-6.57, 6.49, 7.91], [-4.25, 4.39, 7.64], [-0.0, 2.19, 9.34], [-0.0, 6.58, 9.35], [-4.38, 4.38, 10.83], [-2.19, 2.19, 10.91], [-0.0, 4.38, 10.83], [-2.19, 6.57, 10.91], [-6.57, 4.38, 12.42], [-2.19, 4.38, 12.42], [-2.19, 6.57, 13.97], [-8.76, 4.38, 13.97], [-2.19, 2.19, 13.97], [-0.0, 8.76, 13.97], [0.0, 2.19, 15.52], [0.0, 6.57, 15.52], [-4.38, 4.38, 17.07], [-6.57, 6.57, 17.07], [0.0, 4.38, 17.07], [-6.57, 2.19, 17.07], [-6.57, 4.38, 18.61], [-2.19, 4.38, 18.61], [-6.57, 2.19, 20.16], [-0.0, 4.38, 20.16], [-6.57, 6.57, 20.16], [-4.38, 4.38, 20.16], [0.0, 2.19, 21.71], [-8.76, 6.57, 21.71], [-4.38, 4.38, 23.26], [-6.57, 6.57, 23.26], [0.0, 4.38, 23.26], [-6.57, 2.19, 23.26], [-6.57, 4.38, 24.81], [-2.19, 4.38, 24.81], [-2.21, 6.57, 26.34], [-8.75, 4.38, 26.35], [-2.2, 2.19, 26.34], [-0.0, 0.0, 26.33], [-8.76, 2.19, 27.83], [-0.02, 6.58, 27.84], [-0.11, 8.74, 29.42], [-6.58, 6.55, 29.37], [-8.72, 4.39, 29.56], [-6.59, 2.19, 29.4], [-2.15, 4.39, 30.83], [-2.2, 0.0, 6.61], [-2.19, 6.67, 7.9], [-4.52, 0.01, 7.65], [-2.19, 2.11, 7.91], [-8.63, 0.01, 7.64], [-4.38, 6.58, 9.34], [-4.38, 2.2, 9.35], [-0.0, 0.0, 10.83], [-6.57, 6.57, 10.91], [-4.38, 0.0, 10.83], [-6.57, 2.19, 10.91], [-2.19, 8.76, 12.42], [-6.57, 8.76, 12.42], [-6.57, 2.19, 13.97], [-4.38, 8.76, 13.97], [-6.57, 6.57, 13.97], [-4.38, 4.38, 13.97], [-4.38, 6.57, 15.52], [-4.38, 2.19, 15.52], [0.0, 0.0, 17.07], [-2.19, 2.19, 17.07], [-4.38, 0.0, 17.07], [-2.19, 6.57, 17.07], [-2.19, 0.0, 18.61], [-6.57, 0.0, 18.61], [-2.19, 6.57, 20.16], [-4.38, 8.76, 20.16], [-2.19, 2.19, 20.16], [-0.0, 8.76, 20.16], [-4.38, 6.57, 21.71], [-4.38, 2.19, 21.71], [0.0, 0.0, 23.26], [-2.19, 2.19, 23.26], [-4.38, 0.0, 23.26], [-2.19, 6.57, 23.26], [-2.19, 8.76, 24.81], [-6.57, 0.0, 24.81], [-6.56, 2.18, 26.33], [-4.38, 0.0, 26.42], [-6.57, 6.58, 26.32], [-4.39, 4.37, 26.38], [-4.39, 6.55, 27.89], [-4.38, 2.18, 27.93], [-4.38, 4.37, 29.56], [-2.17, 2.21, 29.39], [-4.29, 0.02, 29.94], [-2.21, 6.56, 29.4], [-6.63, 8.73, 30.83], [-5.85, 0.01, 53.65], [-5.99, 2.4, 53.66], [-5.72, 6.38, 53.66], [-3.57, 2.61, 53.56], [-8.15, 6.18, 53.56], [-1.28, 2.35, 53.87], [-1.68, 6.42, 53.86], [-1.48, 0.01, 53.74], [-3.79, 0.15, 51.48], [-7.92, 8.64, 51.48], [-6.4, 2.27, 51.23], [-5.32, 6.51, 51.23], [-7.98, 4.56, 51.14], [-3.73, 4.23, 51.14], [-1.48, 4.39, 49.39], [-1.68, 6.78, 49.02], [-1.27, 2.0, 49.01], [-8.05, 7.1, 48.93], [-3.67, 1.68, 48.93], [-5.65, 6.78, 48.84], [-6.06, 2.0, 48.84], [-5.86, 4.39, 48.46], [-8.11, 4.52, 46.73], [-3.61, 4.26, 46.73], [-1.95, 6.58, 46.6], [-1.0, 2.2, 46.6], [-3.61, 0.14, 46.47], [-8.11, 8.64, 46.47], [-5.86, 0.01, 44.74], [-6.06, 2.4, 44.36], [-5.65, 6.38, 44.36], [-3.67, 2.72, 44.27], [-8.05, 6.06, 44.27], [-1.27, 2.4, 44.19], [-1.68, 6.38, 44.19], [-1.48, 0.01, 43.8], [-3.73, 0.14, 42.08], [-7.99, 8.64, 42.08], [-6.33, 2.2, 41.95], [-5.38, 6.58, 41.95], [-7.99, 4.52, 41.82], [-3.72, 4.26, 41.82], [-1.48, 4.39, 40.09], [-1.68, 6.78, 39.71], [-1.27, 2.0, 39.7], [-8.05, 7.1, 39.62], [-3.67, 1.68, 39.62], [-5.65, 6.78, 39.53], [-6.06, 2.0, 39.53], [-5.86, 4.39, 39.15], [-8.11, 4.55, 37.34], [-3.61, 4.23, 37.34], [-1.97, 6.51, 37.32], [-0.98, 2.26, 37.31], [-3.59, 0.17, 37.04], [-8.11, 8.61, 37.05], [-5.85, 0.02, 35.51], [-6.01, 2.43, 34.96], [-5.69, 6.39, 34.94], [-3.64, 2.69, 34.96], [-8.05, 6.11, 34.99], [-1.25, 2.38, 34.86], [-1.69, 6.37, 34.86], [-1.5, 0.0, 34.66], [-3.27, 0.35, 32.19], [-0.02, 8.53, 31.82], [-6.16, 1.63, 32.59], [-5.71, 7.17, 32.52], [-0.17, 4.42, 31.99], [-4.11, 4.34, 32.03]], "relaxed_positions_A": [[-6.58, 4.38, 6.61], [-6.57, 2.29, 7.9], [-0.14, 4.39, 7.65], [-6.57, 6.49, 7.91], [-4.25, 4.39, 7.64], [-0.0, 2.19, 9.34], [-0.0, 6.58, 9.35], [-4.38, 4.38, 10.83], [-2.19, 2.19, 10.91], [-0.0, 4.38, 10.83], [-2.19, 6.57, 10.91], [-6.57, 4.38, 12.42], [-2.19, 4.38, 12.42], [-2.19, 6.57, 13.97], [-8.76, 4.38, 13.97], [-2.19, 2.19, 13.97], [0.0, 8.76, 13.97], [0.0, 2.19, 15.52], [0.0, 6.57, 15.52], [-4.38, 4.38, 17.07], [-6.57, 6.57, 17.07], [0.0, 4.38, 17.07], [-6.57, 2.19, 17.07], [-6.57, 4.38, 18.61], [-2.19, 4.38, 18.61], [-6.57, 2.19, 20.16], [0.0, 4.38, 20.16], [-6.57, 6.57, 20.16], [-4.38, 4.38, 20.16], [0.0, 2.19, 21.71], [-8.76, 6.57, 21.71], [-4.38, 4.38, 23.26], [-6.57, 6.57, 23.26], [0.0, 4.38, 23.26], [-6.57, 2.19, 23.26], [-6.57, 4.38, 24.81], [-2.19, 4.38, 24.81], [-2.2, 6.56, 26.35], [-8.75, 4.38, 26.37], [-2.2, 2.2, 26.35], [-0.01, -0.0, 26.34], [-8.76, 2.18, 27.87], [-0.02, 6.59, 27.88], [-0.07, 8.74, 29.45], [-6.57, 6.54, 29.38], [-8.7, 4.4, 29.57], [-6.59, 2.2, 29.42], [-2.15, 4.39, 30.86], [-2.2, 0.0, 6.61], [-2.19, 6.67, 7.9], [-4.52, 0.01, 7.65], [-2.19, 2.11, 7.91], [-8.63, 0.01, 7.64], [-4.38, 6.58, 9.34], [-4.38, 2.2, 9.35], [-0.0, 0.0, 10.83], [-6.57, 6.57, 10.91], [-4.38, 0.0, 10.83], [-6.57, 2.19, 10.91], [-2.19, 8.76, 12.42], [-6.57, 8.76, 12.42], [-6.57, 2.19, 13.97], [-4.38, 8.76, 13.97], [-6.57, 6.57, 13.97], [-4.38, 4.38, 13.97], [-4.38, 6.57, 15.52], [-4.38, 2.19, 15.52], [0.0, 0.0, 17.07], [-2.19, 2.19, 17.07], [-4.38, 0.0, 17.07], [-2.19, 6.57, 17.07], [-2.19, 0.0, 18.61], [-6.57, 0.0, 18.61], [-2.19, 6.57, 20.16], [-4.38, 8.76, 20.16], [-2.19, 2.19, 20.16], [0.0, 8.76, 20.16], [-4.38, 6.57, 21.71], [-4.38, 2.19, 21.71], [0.0, 0.0, 23.26], [-2.19, 2.19, 23.26], [-4.38, 0.0, 23.26], [-2.19, 6.57, 23.26], [-2.19, 8.76, 24.81], [-6.57, 0.0, 24.81], [-6.56, 2.18, 26.34], [-4.37, -0.0, 26.42], [-6.57, 6.58, 26.33], [-4.39, 4.38, 26.39], [-4.38, 6.57, 27.93], [-4.38, 2.18, 27.96], [-4.4, 4.37, 29.59], [-2.16, 2.21, 29.4], [-4.29, 0.02, 29.83], [-2.21, 6.56, 29.42], [-6.6, 8.73, 30.85], [-5.84, 0.01, 53.54], [-5.99, 2.4, 53.55], [-5.71, 6.39, 53.55], [-3.56, 2.61, 53.45], [-8.14, 6.18, 53.45], [-1.27, 2.35, 53.77], [-1.67, 6.43, 53.75], [-1.47, 0.01, 53.63], [-3.78, 0.15, 51.38], [-7.92, 8.64, 51.37], [-6.39, 2.28, 51.12], [-5.31, 6.51, 51.12], [-7.97, 4.56, 51.03], [-3.73, 4.23, 51.03], [-1.47, 4.4, 49.28], [-1.67, 6.79, 48.91], [-1.26, 2.0, 48.91], [-8.04, 7.11, 48.82], [-3.66, 1.68, 48.82], [-5.65, 6.79, 48.73], [-6.06, 2.0, 48.73], [-5.85, 4.4, 48.35], [-8.1, 4.53, 46.62], [-3.6, 4.26, 46.62], [-1.94, 6.59, 46.49], [-0.99, 2.21, 46.49], [-3.6, 0.15, 46.36], [-8.1, 8.65, 46.36], [-5.85, 0.02, 44.64], [-6.06, 2.41, 44.25], [-5.65, 6.38, 44.25], [-3.66, 2.73, 44.16], [-8.04, 6.06, 44.17], [-1.27, 2.41, 44.08], [-1.67, 6.38, 44.08], [-1.47, 0.01, 43.69], [-3.72, 0.15, 41.97], [-7.98, 8.64, 41.97], [-6.33, 2.21, 41.84], [-5.38, 6.59, 41.84], [-7.98, 4.53, 41.71], [-3.72, 4.26, 41.71], [-1.47, 4.4, 39.98], [-1.67, 6.79, 39.6], [-1.26, 2.0, 39.6], [-8.04, 7.11, 39.51], [-3.66, 1.68, 39.51], [-5.65, 6.79, 39.42], [-6.06, 2.0, 39.42], [-5.85, 4.4, 39.04], [-8.14, 4.55, 37.35], [-3.57, 4.25, 37.37], [-1.94, 6.55, 37.19], [-1.0, 2.23, 37.19], [-3.54, 0.15, 37.06], [-8.16, 8.63, 37.06], [-5.84, 0.03, 35.47], [-6.01, 2.43, 35.06], [-5.68, 6.4, 35.04], [-3.65, 2.67, 34.9], [-8.03, 6.15, 34.9], [-1.26, 2.39, 34.77], [-1.67, 6.38, 34.77], [-1.52, 0.01, 34.42], [-3.31, 0.43, 32.26], [-0.01, 8.44, 31.89], [-6.2, 1.64, 32.61], [-5.63, 7.16, 32.5], [-0.15, 4.42, 32.03], [-4.11, 4.35, 32.1]], "largest_force_eV_per_A": 0.033}, "notes_on_the_results": {"warnings": ["The slab of ScNiBi carries a field, by which its levels are put 0.14 eV higher at the interface than in its middle. The values are less sure for that.", "ScNiBi's bare levels, and so the dipole, are those of its partly filled plane, and may be far from a real surface's. So may the line-up, where the crystals hardly bond.", "In r²SCAN's narrower gaps the two crystals' bands overlap, so charge that passes between them may make the offsets too small.", "The crystals have begun to react or mix, and the values include that. These atoms have lost at least half of their shortest bonds to their own crystal, and are bonded to the other: 1 Cl of Hg₃S₂Cl₂ (from Hg to Ni).", "Alone, the slab of Hg₃S₂Cl₂ has rearranged, moving an atom of Hg by 1.4 Å. Its bare levels are that slab's, and the work is measured against it."]}, "run_times": ["structure search with the learned potential PET-MAD and D3 (166 atoms): 278 s on 16 vCPUs (Intel Xeon).", "r²SCAN+rVV10 potentials and edges of a bulk crystal in our DFT code, 2 runs (3 to 14 atoms): 8 to 10 s each on 16 vCPUs (AMD EPYC).", "HSE06 band edges of a bulk crystal in our DFT code, 2 runs (3 to 14 atoms): 7 to 32 s each on 16 vCPUs (AMD EPYC).", "r²SCAN+rVV10 relaxation of a slab in our DFT code, 5 runs (70 to 166 atoms): 131 to 1,048 s each on 16 vCPUs (Intel Xeon).", "r²SCAN+rVV10 single point of a slab in our DFT code, 2 runs (166 atoms): 620 to 627 s each on 60 vCPUs (Intel Xeon).", "r²SCAN+rVV10 single point of a slab in our DFT code, 3 runs (70 to 96 atoms): 96 to 196 s each on 16 vCPUs (Intel Xeon)."]}